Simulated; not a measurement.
{"material": "P6₃/mmc GaSe(0001) on P4₁2₁2 SiO₂(101)", "family": "junctions of semiconductors and insulators", "design": {"substrate": "SiO2 P4_12_12", "film": "GaSe P6_3/mmc", "fit": 1}, "method": "One abrupt interface between two stoichiometric slabs in vacuum, at 0 K, with the film strained to the substrate. Indices are on the axes of each space group's standard setting. Each crystal was relaxed beforehand in r²SCAN+rVV10 in VASP. The learned potential PET-MAD ranked its faces and endings, and with D3 chose the arrangement, and but for magnetic metals and some other magnets set the film's thinning and inner displacements and each slab's far face, which DFT holds as they are. r²SCAN+rVV10 in our DFT code (PAW, 480 eV, dipole correction) relaxed up to 6 Å on each side of the interface, and the same atoms of each slab alone, for up to three pairs of endings. The values are those of the pair with the highest work of separation less the cost of its two cuts, which is the potential's less what the bare slabs gain in DFT. Band edges are those of the unstrained bulk crystals in HSE06, plus any spin–orbit shift from r²SCAN in VASP, lined up by the atoms' potentials in each slab's middle, and followed to the interface along any field there.", "check_against_measurements": {"summary": "The valence offsets were compared with published measurements on 103 pairs, whatever face was measured, and the conduction offsets on 40, many of them derived from measured gaps. They were 0.91 and 0.93 eV off (root mean square). Half of the valence offsets were within 0.38 eV, but 19 missed by over 1 eV, and the worst by 3.9 eV. Sorted afterwards, those with a face that is said to be made neutral by a partly filled plane, or with a warning of a field, did no better than predicting no change, and those with a gap of over 6 eV were about 1.2 eV off. The work and the dipole are unchecked. About a fifth of the library was added after this comparison: most of its magnets, ordered alloys and semimetals, every crystal of over 24 atoms, and those with Pr, Nd or a noble gas.", "properties": {"valence offset": {"bar": "missed, with a mean error in a change of 0.92 eV, against a bar of 0.35 and 1.76 for predicting no change", "least_change_taken_as_resolved": "0.95 eV"}, "conduction offset": {"bar": "missed, with a mean error in a change of 0.70 eV, against a bar of 0.35 and 1.42 for predicting no change", "least_change_taken_as_resolved": "0.95 eV"}}}, "warnings": ["Nothing tests how far the two crystals would react in time, or whether this interface could be grown. Other faces, endings or oxygen contents can give very different values."], "caution": "Some of these results are doubtful; see the notes after them.", "substrate": {"formula": "SiO2", "space_group": "P4_12_12", "lattice_lengths_A": [4.954, 4.954, 6.855], "face": "(101)", "cells_in_the_ending": 1, "outer_planes_before_relaxing": "O, SiO at 1.5 Å, SiO₂ at 2.0 Å, SiO₂ at 2.5 Å", "on_the_relaxed_bare_face": "each element's outermost atom lies at a depth of 0.0 Å for O and 1.1 Å for Si", "hse06_gap_eV": 7.56, "r2scan_rvv10_gap_without_spin_orbit_coupling_eV": 6.27, "spin_orbit_coupling_included": false, "bare_ionisation_energy_eV": 11.49, "bare_electron_affinity_eV": 3.94}, "film": {"formula": "GaSe", "space_group": "P6_3/mmc", "lattice_lengths_A": [3.757, 3.757, 16.024], "face": "(0001)", "cells_in_the_ending": 1, "outer_planes_before_relaxing": "Se, Ga at 1.2 Å", "on_the_relaxed_bare_face": "each element's outermost atom lies at a depth of 0.0 Å for Se and 1.2 Å for Ga", "note": "The lattice lengths are the unstrained crystal's, and the bare levels the strained film's.", "hse06_gap_eV": 1.79, "r2scan_rvv10_gap_without_spin_orbit_coupling_eV": 1.41, "spin_orbit_coupling_included": true, "bare_ionisation_energy_eV": 5.41, "bare_electron_affinity_eV": 3.62}, "fit": "7 cells of GaSe(0001) on 2 of SiO₂(101), with [5-4-10] along [1-1-1], in 83.8 Å² and 204 atoms; the film is strained by −0.3% and −1.8% in the plane and +0.8% along its normal", "values": {"valence_offset_eV": 3.48, "conduction_offset_eV": -2.29, "work_of_separation_J_per_m2": 0.47, "shortest_distance_across_A": 2.5, "interface_dipole_eV": -2.61, "alignment": "straddling (type I), with the lower conduction edge in GaSe and the higher valence edge in GaSe"}, "standard_errors": {"valence_offset_eV": 0.05, "conduction_offset_eV": 0.05, "interface_dipole_eV": 0.05}, "definitions": {"valence_offset_eV": "The film's valence edge less the substrate's.", "conduction_offset_eV": "The film's conduction edge less the substrate's.", "work_of_separation_J_per_m2": "The energy to part the interface into two relaxed slabs, with the film still strained.", "shortest_distance_across_A": "The shortest distance between an atom of the substrate and one of the film.", "interface_dipole_eV": "How far joining raises the film's levels against the substrate's, from where a common vacuum level puts them.", "standard_errors": "Rough allowances for tied endings, a field in a slab, charge in r²SCAN's bands or a semimetal's gap on the k-mesh. They aren't statistical, and leave out the method's own error."}, "search": ["the learned potential PET-MAD, with D3's dispersion, relaxed 32 placings, and has a work of separation of 0.46 J/m² for this one", "SiO₂ ends, before relaxing and in one cell of its face, in O, SiO at 1.5 Å, SiO₂ at 2.0 Å, SiO₂ at 2.5 Å", "GaSe ends, before relaxing and in one cell of its face, in Se, Ga at 1.2 Å"], "other_endings": [], "bonding": "shortest distance across 2.50 Å (Se–O, the film's atom first); contacts within 1.17 times their covalent radii and 0.7 Å of both atoms' shortest: Se–Si 2.4 per nm² at 2.54–2.64 Å", "structure": {"cell_A": [[4.954, 8.458, 0.0], [-4.954, 8.458, 0.0], [0.0, 0.0, 56.0]], "symbols": "O Si O O Si O O Si O O Si O O Si O O Si O O Si O O Si O O Si O O Si O O Si O O Si O O Si O O Si O O Si O O Si O O Si O O Si O O Si O O Si O O Si O O Si O O Si O O Si O O Si O O Si O O Si O O Si O O Si O O Si O O Si O O Si O O Si O O Si O O Si O O Si O O Si O O Si O O Si O O Si O Se Ga Ga Se Se Ga Ga Se Se Ga Ga Se Se Ga Ga Se Se Ga Ga Se Se Ga Ga Se Se Ga Ga Se Se Ga Ga Se Se Ga Ga Se Se Ga Ga Se Se Ga Ga Se Se Ga Ga Se Se Ga Ga Se Se Ga Ga Se Se Ga Ga Se Se Ga Ga Se Se Ga Ga Se Se Ga Ga Se Se Ga Ga Se Se Ga Ga Se Se Ga Ga Se", "substrate_atoms": 120, "positions_from_the_learned_potential_A": [[-1.05, 13.48, 6.88], [-0.75, 14.37, 8.1], [3.92, 7.58, 8.03], [0.82, 5.94, 8.64], [1.11, 2.04, 8.95], [-0.4, 10.09, 8.85], [-2.84, 9.31, 8.85], [-1.32, 8.71, 9.08], [-1.63, 13.92, 9.46], [1.57, 3.47, 9.3], [1.78, 5.12, 9.59], [3.79, 8.3, 10.62], [1.32, 5.32, 11.12], [-0.97, 8.78, 12.16], [-1.3, 10.36, 12.16], [-4.38, 8.53, 12.59], [0.96, 4.87, 12.6], [-0.57, 12.84, 12.7], [1.91, 3.65, 13.07], [-1.51, 11.62, 13.16], [3.05, 7.95, 13.17], [1.17, 6.13, 13.58], [1.51, 7.71, 13.61], [-1.17, 11.14, 14.67], [1.3, 8.24, 15.11], [-0.96, 11.68, 16.17], [-1.3, 13.25, 16.2], [0.57, 2.98, 16.61], [0.96, 7.77, 16.62], [-0.57, 15.74, 16.71], [1.91, 6.55, 17.08], [3.44, 6.06, 17.18], [-1.91, 10.85, 17.19], [-3.78, 9.03, 17.6], [-3.44, 10.61, 17.62], [-1.17, 14.05, 18.68], [1.3, 2.69, 19.13], [-0.96, 14.58, 20.19], [3.65, 7.7, 20.21], [0.57, 5.88, 20.62], [0.96, 2.21, 20.63], [-0.57, 10.18, 20.73], [-3.05, 9.45, 21.1], [-1.51, 8.96, 21.19], [3.05, 5.29, 21.2], [1.18, 3.47, 21.61], [1.51, 5.04, 21.67], [-1.2, 8.76, 22.77], [1.29, 5.38, 23.25], [-0.64, 9.12, 24.25], [-0.59, 10.74, 24.66], [-3.99, 8.09, 24.16], [1.25, 5.03, 24.83], [0.18, 13.18, 25.37], [-2.41, 12.57, 25.27], [-0.92, 12.05, 25.5], [3.33, 7.52, 24.85], [1.2, 6.38, 25.68], [1.84, 7.9, 25.44], [-3.9, 7.82, 26.74], [-1.05, 5.02, 6.88], [-0.75, 5.91, 8.1], [-1.03, 7.58, 8.03], [0.82, 14.4, 8.64], [1.11, 10.5, 8.95], [-0.4, 1.63, 8.85], [2.12, 9.31, 8.85], [3.64, 8.71, 9.08], [-1.63, 5.47, 9.46], [1.57, 11.93, 9.3], [1.78, 13.58, 9.59], [-1.16, 8.3, 10.62], [1.32, 13.77, 11.12], [3.99, 8.78, 12.16], [3.65, 10.36, 12.16], [0.57, 8.53, 12.59], [0.96, 13.33, 12.6], [-0.57, 4.38, 12.7], [1.91, 12.1, 13.07], [-1.51, 3.16, 13.16], [-1.91, 7.95, 13.17], [1.17, 14.59, 13.58], [-3.44, 7.71, 13.61], [-1.17, 2.69, 14.67], [-3.65, 8.24, 15.11], [-0.96, 3.22, 16.17], [-1.3, 4.8, 16.2], [0.57, 11.44, 16.61], [-3.99, 7.77, 16.62], [-0.57, 7.28, 16.71], [-3.05, 6.55, 17.08], [-1.51, 6.06, 17.18], [3.05, 10.85, 17.19], [1.17, 9.03, 17.6], [1.51, 10.61, 17.62], [-1.17, 5.59, 18.68], [1.3, 11.14, 19.13], [-0.96, 6.12, 20.19], [-1.3, 7.7, 20.21], [0.57, 14.34, 20.62], [0.96, 10.67, 20.63], [-0.57, 1.73, 20.73], [1.91, 9.45, 21.1], [3.44, 8.96, 21.19], [-1.91, 5.29, 21.2], [1.19, 11.91, 21.6], [1.51, 13.48, 21.59], [3.87, 8.61, 22.67], [1.26, 13.84, 23.13], [4.38, 8.53, 24.18], [-0.7, 1.56, 24.89], [0.86, 8.55, 24.29], [1.61, 13.4, 24.62], [-0.02, 4.09, 25.27], [2.42, 11.99, 24.82], [-1.16, 2.97, 25.42], [-1.66, 8.54, 25.35], [-2.49, 6.13, 25.24], [-3.05, 7.68, 25.44], [2.0, 8.89, 26.64], [-3.34, 9.67, 49.12], [4.45, 9.27, 47.94], [4.45, 9.27, 45.5], [-3.34, 9.67, 44.33], [4.45, 9.27, 41.04], [-3.34, 9.67, 39.86], [-3.34, 9.67, 37.43], [4.45, 9.28, 36.25], [-3.34, 9.67, 32.96], [4.44, 9.29, 31.74], [4.48, 9.24, 29.24], [-3.31, 9.71, 28.21], [-0.51, 12.09, 49.12], [-2.63, 11.69, 47.94], [-2.63, 11.69, 45.5], [-0.51, 12.09, 44.33], [-2.62, 11.69, 41.04], [-0.51, 12.09, 39.86], [-0.51, 12.09, 37.43], [-2.62, 11.69, 36.25], [-0.51, 12.09, 32.96], [-2.61, 11.7, 31.83], [-2.7, 11.64, 29.44], [-0.6, 12.02, 28.04], [0.9, 4.84, 49.12], [-1.21, 4.44, 47.94], [-1.21, 4.44, 45.5], [0.9, 4.84, 44.33], [-1.21, 4.44, 41.04], [0.91, 4.84, 39.86], [0.91, 4.84, 37.43], [-1.21, 4.44, 36.25], [0.9, 4.84, 32.96], [-1.21, 4.42, 31.81], [-1.2, 4.44, 29.4], [0.93, 4.85, 28.33], [3.73, 7.25, 49.12], [1.62, 6.86, 47.94], [1.62, 6.86, 45.5], [3.73, 7.26, 44.33], [1.62, 6.86, 41.04], [3.74, 7.26, 39.86], [3.74, 7.26, 37.43], [1.62, 6.86, 36.25], [3.73, 7.26, 32.96], [1.61, 6.86, 31.8], [1.65, 6.9, 29.4], [3.69, 7.23, 28.16], [0.19, 8.46, 49.12], [-1.92, 8.06, 47.94], [-1.92, 8.07, 45.5], [0.2, 8.46, 44.33], [-1.91, 8.07, 41.04], [0.2, 8.46, 39.86], [0.2, 8.47, 37.43], [-1.92, 8.07, 36.25], [0.19, 8.47, 32.96], [-1.94, 8.07, 31.82], [-1.97, 8.08, 29.44], [0.09, 8.37, 28.24], [3.02, 10.88, 49.12], [0.91, 10.48, 47.94], [0.91, 10.48, 45.5], [3.03, 10.88, 44.33], [0.92, 10.48, 41.04], [3.03, 10.88, 39.86], [3.03, 10.88, 37.43], [0.91, 10.48, 36.25], [3.03, 10.88, 32.96], [0.93, 10.5, 31.72], [0.95, 10.39, 29.13], [3.17, 10.99, 27.94], [-2.64, 6.04, 49.12], [0.2, 14.11, 47.94], [0.2, 14.11, 45.5], [-2.63, 6.05, 44.33], [0.21, 14.11, 41.04], [-2.63, 6.05, 39.86], [-2.63, 6.05, 37.43], [0.21, 14.11, 36.25], [-2.64, 6.05, 32.96], [0.19, 14.09, 31.77], [0.19, 14.17, 29.32], [-2.61, 6.02, 28.31]], "relaxed_positions_A": [[-1.05, 13.48, 6.88], [-0.75, 14.37, 8.1], [3.92, 7.58, 8.03], [0.82, 5.94, 8.64], [1.11, 2.04, 8.95], [-0.4, 10.09, 8.85], [-2.84, 9.31, 8.85], [-1.32, 8.71, 9.08], [-1.63, 13.92, 9.46], [1.57, 3.47, 9.3], [1.78, 5.12, 9.59], [3.79, 8.3, 10.62], [1.32, 5.32, 11.12], [-0.97, 8.78, 12.16], [-1.3, 10.36, 12.16], [-4.38, 8.53, 12.59], [0.96, 4.87, 12.6], [-0.57, 12.84, 12.7], [1.91, 3.65, 13.07], [-1.51, 11.62, 13.16], [3.05, 7.95, 13.17], [1.17, 6.13, 13.58], [1.51, 7.71, 13.61], [-1.17, 11.14, 14.67], [1.3, 8.24, 15.11], [-0.96, 11.68, 16.17], [-1.3, 13.25, 16.2], [0.57, 2.98, 16.61], [0.96, 7.77, 16.62], [-0.57, 15.74, 16.71], [1.91, 6.55, 17.08], [3.44, 6.06, 17.18], [-1.91, 10.85, 17.19], [-3.78, 9.03, 17.6], [-3.44, 10.61, 17.62], [-1.17, 14.05, 18.68], [1.3, 2.69, 19.13], [-0.96, 14.58, 20.19], [3.65, 7.7, 20.21], [0.57, 5.88, 20.62], [0.96, 2.21, 20.63], [-0.57, 10.18, 20.73], [-3.05, 9.45, 21.1], [-1.51, 8.96, 21.19], [3.05, 5.29, 21.2], [1.18, 3.47, 21.61], [1.51, 5.04, 21.67], [-1.2, 8.75, 22.77], [1.28, 5.38, 23.25], [-0.64, 9.11, 24.25], [-0.59, 10.72, 24.66], [-3.97, 8.07, 24.12], [1.25, 5.02, 24.84], [0.2, 13.15, 25.38], [-2.39, 12.58, 25.25], [-0.92, 12.03, 25.52], [3.34, 7.5, 24.83], [1.21, 6.39, 25.68], [1.85, 7.9, 25.41], [-3.94, 7.82, 26.69], [-1.05, 5.02, 6.88], [-0.75, 5.91, 8.1], [-1.03, 7.58, 8.03], [0.82, 14.4, 8.64], [1.11, 10.5, 8.95], [-0.4, 1.63, 8.85], [2.12, 9.31, 8.85], [3.64, 8.71, 9.08], [-1.63, 5.47, 9.46], [1.57, 11.93, 9.3], [1.78, 13.58, 9.59], [-1.16, 8.3, 10.62], [1.32, 13.77, 11.12], [3.99, 8.78, 12.16], [3.65, 10.36, 12.16], [0.57, 8.53, 12.59], [0.96, 13.33, 12.6], [-0.57, 4.38, 12.7], [1.91, 12.1, 13.07], [-1.51, 3.16, 13.16], [-1.91, 7.95, 13.17], [1.17, 14.59, 13.58], [-3.44, 7.71, 13.61], [-1.17, 2.69, 14.67], [-3.65, 8.24, 15.11], [-0.96, 3.22, 16.17], [-1.3, 4.8, 16.2], [0.57, 11.44, 16.61], [-3.99, 7.77, 16.62], [-0.57, 7.28, 16.71], [-3.05, 6.55, 17.08], [-1.51, 6.06, 17.18], [3.05, 10.85, 17.19], [1.17, 9.03, 17.6], [1.51, 10.61, 17.62], [-1.17, 5.59, 18.68], [1.3, 11.14, 19.13], [-0.96, 6.12, 20.19], [-1.3, 7.7, 20.21], [0.57, 14.34, 20.62], [0.96, 10.67, 20.63], [-0.57, 1.73, 20.73], [1.91, 9.45, 21.1], [3.44, 8.96, 21.19], [-1.91, 5.29, 21.2], [1.19, 11.91, 21.59], [1.51, 13.48, 21.61], [3.87, 8.6, 22.67], [1.25, 13.84, 23.14], [4.39, 8.52, 24.18], [-0.67, 1.56, 24.86], [0.86, 8.53, 24.26], [1.62, 13.38, 24.63], [-0.01, 4.08, 25.27], [2.44, 11.98, 24.79], [-1.15, 2.96, 25.43], [-1.66, 8.53, 25.34], [-2.48, 6.13, 25.23], [-3.05, 7.67, 25.42], [2.0, 8.92, 26.59], [-3.35, 9.66, 49.12], [4.44, 9.27, 47.94], [4.44, 9.27, 45.5], [-3.35, 9.66, 44.33], [4.45, 9.27, 41.04], [-3.34, 9.67, 39.86], [-3.34, 9.67, 37.43], [4.45, 9.27, 36.25], [-3.35, 9.67, 32.96], [4.43, 9.28, 31.74], [4.48, 9.25, 29.25], [-3.31, 9.71, 28.2], [-0.52, 12.08, 49.12], [-2.64, 11.68, 47.94], [-2.63, 11.68, 45.5], [-0.52, 12.08, 44.33], [-2.63, 11.68, 41.04], [-0.51, 12.08, 39.86], [-0.51, 12.08, 37.43], [-2.63, 11.69, 36.25], [-0.52, 12.08, 32.96], [-2.61, 11.7, 31.83], [-2.7, 11.65, 29.44], [-0.62, 12.02, 28.04], [0.9, 4.83, 49.12], [-1.22, 4.43, 47.94], [-1.22, 4.43, 45.5], [0.9, 4.83, 44.33], [-1.21, 4.43, 41.04], [0.9, 4.83, 39.86], [0.9, 4.83, 37.43], [-1.22, 4.44, 36.25], [0.9, 4.83, 32.96], [-1.21, 4.41, 31.81], [-1.19, 4.45, 29.4], [0.93, 4.86, 28.33], [3.73, 7.25, 49.12], [1.61, 6.85, 47.94], [1.61, 6.85, 45.5], [3.73, 7.25, 44.33], [1.62, 6.85, 41.04], [3.73, 7.25, 39.86], [3.73, 7.25, 37.43], [1.62, 6.85, 36.25], [3.73, 7.25, 32.96], [1.61, 6.86, 31.8], [1.66, 6.9, 29.41], [3.7, 7.24, 28.14], [0.19, 8.45, 49.12], [-1.93, 8.06, 47.94], [-1.92, 8.06, 45.5], [0.19, 8.46, 44.33], [-1.92, 8.06, 41.04], [0.19, 8.46, 39.86], [0.19, 8.46, 37.43], [-1.92, 8.06, 36.25], [0.19, 8.46, 32.96], [-1.94, 8.06, 31.82], [-1.97, 8.08, 29.44], [0.09, 8.37, 28.23], [3.02, 10.87, 49.12], [0.9, 10.47, 47.94], [0.91, 10.48, 45.5], [3.02, 10.87, 44.33], [0.91, 10.47, 41.04], [3.03, 10.87, 39.86], [3.02, 10.88, 37.43], [0.91, 10.48, 36.25], [3.02, 10.88, 32.96], [0.92, 10.49, 31.73], [0.93, 10.4, 29.16], [3.16, 10.99, 27.95], [-2.64, 6.04, 49.12], [0.19, 14.1, 47.94], [0.2, 14.1, 45.5], [-2.64, 6.04, 44.33], [0.2, 14.1, 41.04], [-2.64, 6.04, 39.86], [-2.64, 6.04, 37.43], [0.2, 14.1, 36.25], [-2.64, 6.04, 32.96], [0.19, 14.08, 31.77], [0.18, 14.17, 29.31], [-2.61, 6.03, 28.3]], "largest_force_eV_per_A": 0.024}, "notes_on_the_results": {"warnings": ["The slab of SiO₂ carries a field, by which its levels are put 0.34 eV higher at the interface than in its middle. The values are less sure for that.", "Alone, the slab of SiO₂ has states deep in its gap, as a face that isn't fully reconstructed does. Its bare levels, the dipole and the work may therefore be far from a real surface's, and so may the line-up where the crystals hardly bond.", "The joined cell has rearranged, moving an atom of O in SiO₂ by 1.4 Å, and another search could end elsewhere."]}, "run_times": ["structure search with the learned potential PET-MAD and D3 (204 atoms): 584 s on 16 vCPUs (AMD EPYC).", "r²SCAN+rVV10 potentials and edges of a bulk crystal in our DFT code, 2 runs (8 to 12 atoms): 4 to 7 s each on 16 vCPUs (AMD EPYC, Intel Xeon).", "HSE06 band edges of a bulk crystal in our DFT code, 2 runs (8 to 12 atoms): 7 to 8 s each on 16 vCPUs (AMD EPYC).", "r²SCAN+rVV10 relaxation of a slab in our DFT code, 3 runs (84 to 204 atoms): 62 to 594 s each on 16 vCPUs (Intel Xeon).", "r²SCAN+rVV10 single point of a slab in our DFT code (204 atoms): 400 s on 60 vCPUs (Intel Xeon).", "r²SCAN+rVV10 single point of a slab in our DFT code, 2 runs (84 to 120 atoms): 190 to 191 s each on 16 vCPUs (Intel Xeon)."]}